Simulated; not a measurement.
{"subject": "The ideal tensile strength of the Σ67 (337)[1-10] symmetric tilt boundary of Cu (fcc)", "series": ["Tensile strength of grain boundaries in Cu (fcc): symmetric tilt about [1-10]", "Tensile strength of the Σ67 (337)[1-10] symmetric tilt boundary in fcc crystals"], "method": "Plane-wave PAW DFT in VASP 6.6.1 (our patched build, which its runs name), at 0 K, without vibrations or spin–orbit coupling. A periodic bicrystal is stretched along its boundaries' normal, with its width held at the bulk's and no shear strain, and its atoms are relaxed at each step. The strength is the highest normal stress on that path. r²SCAN, PBEsol and RPBE each have a path of their own, on their own lattice and with their own random shaking. The cell is too small for a crack or a dislocation to start locally, so this is an ideal strength, far above a real one. The cell has 54 sites, is 2.5 Å across at its narrowest, and has two equivalent boundaries about 12 Å apart. Their starting form was proposed by a search on potentials, relaxed by DFT in our DFT code, and scaled to VASP's lattice. Strains count from that clean cell's height. The steps are of 3% strain, until the stress has fallen by a fifth, or for three steps after its highest. A bicrystal goes on past such a fall while it has slid more than it has opened, and for up to six steps after its highest while its stress is rising again. Two more, of 1.5% and 0.75%, then start from the highest point so far, and from any earlier peak that it fell a fifth from. Each step's start is shaken by 0.02 Å, and relaxed without symmetry, by an optimiser of ours, to 0.008 eV/Å, or until its stress is 30% under the highest. So a stress that is marked as not fully relaxed shows only where we stopped, and might have fallen to nothing. No test for saddles follows, and the highest point usually lies slightly past an instability. The perfect crystal is stretched along the same direction, but unshaken and in its smallest cell, so no slip or longer wave can lower its strength. The datasets are Cu, the cutoff is 450 eV, and the Gaussian smearing is 0.15 eV. The bicrystal's mesh is 11×3×1. Stresses are corrected for the basis's own (Pulay) stress, which was found from the bulk's energies, and is +0.9 GPa in r²SCAN. The k-points that are listed for the lattice's runs are counted before the crystal's symmetry reduced them. The paths have no spin.", "known_errors": "In our tests, other shaking and a finer k-mesh changed 15 strengths of six boundaries by a median 2%, but one by over 10% (Cu with Bi), and moved Cu's stresses before the peak by up to 9% of its strength, and Al's by about 5%. Merely rerunning an Ir boundary that rearranges changed its strength by up to 12%. Doubling the cell's narrow side lowered the strength of Mo's Σ5 (310) by 11%, and made the Σ3 (111) of Mo and W give way sooner too, but didn't change that of NiAl's Σ5 (310). A second code, our DFT code, with the unstretched cell's height and shear relaxed, gave seven r²SCAN strengths from 5% lower to 0.5% higher. ", "lab_check": "Ideal strengths of grain boundaries have no lab check, as real ones fail from flaws at far lower stresses.", "doubts": ["Some of these results are doubtful; see the notes after them."], "the_perfect_crystal": {"strain_percent_and_stress_GPa": {"r²SCAN": [[0.0, 0.1], [3.0, 6.4], [6.0, 11.3], [9.0, 15.2], [12.0, 18.2], [15.0, 20.4], [18.0, 21.8], [21.0, 22.5], [24.0, 22.8], [25.5, 22.8], [26.25, 22.8], [27.0, 22.8], [30.0, 22.5], [33.0, 22.2]], "PBEsol": [[0.0, 0.1], [3.0, 6.6], [6.0, 11.6], [9.0, 15.7], [12.0, 18.7], [15.0, 21.0], [18.0, 22.5], [21.0, 23.3], [24.0, 23.7], [27.0, 23.8], [27.75, 23.8], [28.5, 23.8], [30.0, 23.7], [33.0, 23.5], [36.0, 23.1]], "RPBE": [[0.0, 0.0], [3.0, 4.8], [6.0, 8.5], [9.0, 11.5], [12.0, 13.8], [15.0, 15.4], [18.0, 16.5], [21.0, 17.0], [24.0, 17.3], [25.5, 17.3], [26.25, 17.3], [27.0, 17.2], [30.0, 17.1], [33.0, 16.9]]}, "strength_GPa": {"r²SCAN": 22.8, "PBEsol": 23.8, "RPBE": 17.3}, "r²SCAN_at_the_highest_stress": {"mean_sideways_stress_GPa": 14.1, "shear_stress_on_the_plane_GPa": 2.2}}, "the_boundary": {"strain_percent_and_stress_GPa": {"r²SCAN": [[0.0, -0.3], [3.0, 5.3], [6.0, 9.3], [9.0, 13.0], [12.0, 14.7], [15.0, 15.0], [16.5, 15.4], [17.25, 9.8, "not fully relaxed"], [18.0, 10.0, "not fully relaxed"], [21.0, 10.0, "not fully relaxed"], [24.0, 9.4, "not fully relaxed"]], "PBEsol": [[0.0, -0.3], [3.0, 5.6], [6.0, 9.9], [9.0, 13.6], [12.0, 16.2], [12.75, 16.0], [13.5, 15.8], [15.0, 16.0], [18.0, 14.9], [21.0, 10.8, "not fully relaxed"]], "RPBE": [[0.0, -0.4], [3.0, 3.9], [6.0, 7.1], [9.0, 9.8], [12.0, 10.9], [15.0, 11.3], [15.75, 7.7, "not fully relaxed"], [16.5, 7.8, "not fully relaxed"], [18.0, 6.8, "not fully relaxed"]]}, "strength_GPa": {"r²SCAN": 15.4, "PBEsol": 16.2, "RPBE": 11.3}, "r²SCAN_at_the_highest_stress": {"mean_sideways_stress_GPa": 9.8, "shear_stress_on_the_plane_GPa": 0.0}, "r²SCAN_structures": {"most_stretched_bond": {"atoms": "Cu–Cu", "length_A": {"at_0_percent": 2.78, "at_the_highest_stress": 4.79}, "its_nearer_atom_from_a_boundary_A": 1.1}, "roomiest_hole": {"at_0_percent": {"radius_to_the_nearest_nucleus_A": 1.9, "that_atom's_first_distance_from_a_boundary_A": 2}, "at_the_highest_stress": {"radius_to_the_nearest_nucleus_A": 2.5, "that_atom's_first_distance_from_a_boundary_A": 1}, "at_24_percent_not_fully_relaxed": {"radius_to_the_nearest_nucleus_A": 3.2, "that_atom's_first_distance_from_a_boundary_A": 1}}, "largest_sideways_slip_between_neighbours_A": {"at_the_highest_stress": 0.7, "at_24_percent_not_fully_relaxed": 3.1}}}, "result": {"strength_GPa": {"r²SCAN": 15.4, "PBEsol": 16.2, "RPBE": 11.3}, "change_from_the_perfect_crystal_percent": {"r²SCAN": -32.3, "PBEsol": -31.9, "RPBE": -34.9}, "agreement": "The methods span 31% of the highest strength. In r²SCAN, PBEsol and RPBE it's weaker than the perfect crystal."}, "structure": {"about": "The bicrystal at its highest stress, relaxed in r²SCAN, in Cartesian Å. Its boundaries began near 0.5 and 0.0 of its height.", "cell": [[2.533, 0.0, 0.0], [-1.267, 10.368, 0.0], [0.0, 0.0, 27.827]], "atoms": ["Cu -0.05 2.62 -0.25", "Cu 0.01 9.36 0.40", "Cu -0.01 5.51 2.73", "Cu 1.24 1.41 1.83", "Cu 1.27 7.41 1.53", "Cu 1.25 9.69 2.80", "Cu 1.26 3.45 3.56", "Cu -0.01 7.69 3.93", "Cu -0.02 1.39 4.32", "Cu 1.26 5.60 4.98", "Cu -0.01 9.76 5.34", "Cu -0.01 3.52 5.89", "Cu 1.25 7.72 6.34", "Cu 1.26 1.49 6.80", "Cu -0.01 5.66 7.32", "Cu 1.26 9.83 7.76", "Cu 1.26 3.61 8.27", "Cu -0.01 7.77 8.73", "Cu -0.01 1.58 9.21", "Cu 1.26 5.71 9.70", "Cu -0.01 9.88 10.15", "Cu -0.01 3.69 10.74", "Cu 1.26 7.84 11.09", "Cu 1.25 1.62 11.59", "Cu 0.01 5.84 12.13", "Cu 1.24 9.99 12.51", "Cu 1.27 3.63 13.14", "Cu 1.34 7.76 13.66", "Cu 1.26 1.01 14.32", "Cu 1.27 4.86 16.64", "Cu 0.04 8.97 15.75", "Cu 0.00 2.97 15.44", "Cu 0.02 0.69 16.72", "Cu 0.01 6.93 17.48", "Cu 1.28 2.69 17.85", "Cu 1.28 8.99 18.23", "Cu 0.01 4.78 18.89", "Cu 1.28 0.62 19.25", "Cu 1.28 6.86 19.81", "Cu 0.01 2.65 20.25", "Cu 0.01 8.89 20.71", "Cu 1.28 4.72 21.23", "Cu 0.01 0.55 21.68", "Cu 0.01 6.77 22.19", "Cu 1.28 2.60 22.64", "Cu 1.28 8.80 23.13", "Cu 0.01 4.66 23.62", "Cu 1.28 0.49 24.06", "Cu 1.27 6.69 24.65", "Cu 0.00 2.54 25.01", "Cu 0.01 8.76 25.50", "Cu 1.26 4.54 26.04", "Cu 0.02 0.39 26.43", "Cu 0.00 6.75 27.05"]}, "notes_on_the_results": {"doubts": ["Of its clean, unstrained form in our DFT code: few or none of the search's random starts led straight to this form, so a lower one may well exist.", "Of its clean, unstrained form in our DFT code: the grains are distorted even in their middles (an atom's neighbours lie up to 0.23 Å from their places), so the two boundaries interact."]}, "run_times": ["r²SCAN stresses of the perfect crystal, for its lattice, in VASP (1 atoms): 138 s on 16 vCPUs (AMD EPYC).", "PBEsol stresses of the perfect crystal, for its lattice, in VASP (1 atoms): 50 s on 16 vCPUs (AMD EPYC).", "RPBE stresses of the perfect crystal, for its lattice, in VASP (1 atoms): 86 s on 16 vCPUs (AMD EPYC).", "r²SCAN relaxation in VASP, 11 runs (54 atoms): 3,080 to 27,479 s each on 32 vCPUs (AMD EPYC, Intel Xeon).", "PBEsol relaxation in VASP, 10 runs (54 atoms): 1,307 to 7,585 s each on 32 vCPUs (AMD EPYC, Intel Xeon).", "RPBE relaxation in VASP, 9 runs (54 atoms): 1,384 to 4,817 s each on 32 vCPUs (AMD EPYC, Intel Xeon).", "r²SCAN relaxation in VASP, 14 runs (1 atoms): 126 to 238 s each on 16 vCPUs (AMD EPYC, Intel Xeon).", "PBEsol relaxation in VASP, 15 runs (1 atoms): 32 to 67 s each on 16 vCPUs (AMD EPYC, Intel Xeon).", "RPBE relaxation in VASP, 14 runs (1 atoms): 43 to 71 s each on 16 vCPUs (AMD EPYC, Intel Xeon)."]}